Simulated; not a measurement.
{"series": "Defects on a site of Zn in zinc-blende ZnSe, at the charge -1", "what_changes": "the guest", "about": "These values are gathered from the members' own records, and the series may have further members that aren't given here. A pair of members is compared in the methods that have both. The methods disagree on it if two put it in opposite orders, each by more than any stated margin, and it's otherwise too close to tell if one is within that margin. Signs are counted likewise. A percentage is null where the mean size is within the margin. Agreement between methods doesn't show that they're right.", "quantities": [{"quantity": "the relaxation volume with the Fermi level tied to the valence band's edge, in Å³", "methods_and_checks": ["Plane-wave PAW DFT, from supercells' stresses, with each method on its own lattice. Against measurements, and as a share of their mean size, HSE06 missed the volumes of 12 dopants in Si, Ge, GaAs and diamond by 20% on average, the pressure shifts of 16 levels in Si, Ge, GaAs and InP by 19%, and the traceless dipoles of 6 defects in Si and diamond by 26%, with every clear sign right. Most of those levels' shifts are largely the band's own. No other host was checked, and so no oxide or nitride."], "members": [{"member": "Ag on a site of Zn", "HSE06": 7.3, "DD-r²SCAN": 7.1, "r²SCAN": 6.9}, {"member": "Au on a site of Zn", "HSE06": 5.6, "DD-r²SCAN": 5.5, "r²SCAN": 5.6}, {"member": "Cr on a site of Zn", "HSE06": 4.6, "DD-r²SCAN": 4.9, "r²SCAN": 4.2}, {"member": "Cu on a site of Zn", "HSE06": -4.5, "DD-r²SCAN": -4.8, "r²SCAN": -5.4}, {"member": "Li on a site of Zn", "HSE06": -1.2, "DD-r²SCAN": -0.9, "r²SCAN": -1.1}, {"member": "Ni on a site of Zn", "HSE06": -4.7, "DD-r²SCAN": -4.8, "r²SCAN": -6.0}, {"member": "Se on a site of Zn", "HSE06": 13.8, "DD-r²SCAN": 13.7, "r²SCAN": 13.5}, {"member": "a vacancy of Zn", "HSE06": -9.6, "DD-r²SCAN": -10.3, "HSEsol": -13.1}], "agreement": {"margin": 0.7, "all methods": {"on_each_member's_sign": {"agree": 8, "disagree": 0}, "on_each_pair's_order": {"agree": 26, "disagree": 0, "too_close_to_tell": 2}}, "DD-r²SCAN against HSE06": {"on_each_member's_sign": {"agree": 8, "disagree": 0}, "on_each_pair's_order": {"agree": 26, "disagree": 0, "too_close_to_tell": 2}, "mean_difference": -0.113, "mean_absolute_difference_as_percent_of_the_mean_size": 4.1, "mean_absolute_difference_in_changes_between_members_as_percent_of_their_mean_size": 4.0}, "r²SCAN against HSE06": {"on_each_member's_sign": {"agree": 7, "disagree": 0}, "on_each_pair's_order": {"agree": 20, "disagree": 0, "too_close_to_tell": 1}, "mean_difference": -0.457, "mean_absolute_difference_as_percent_of_the_mean_size": 8.2, "mean_absolute_difference_in_changes_between_members_as_percent_of_their_mean_size": 7.1}}}]}